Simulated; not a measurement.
{"material": "R-3m Sr₃P₂O₈(0001) on R-3c AlF₃(0001)", "family": "junctions of semiconductors and insulators", "design": {"substrate": "AlF3", "film": "Sr3P2O8", "fit": 1}, "method": "One abrupt interface between two stoichiometric slabs in vacuum, at 0 K, with the film strained to the substrate. Indices are on the axes of each space group's standard setting. Each crystal was relaxed beforehand in r²SCAN+rVV10 in VASP. The learned potential PET-MAD ranked its faces and endings, and with D3 chose the arrangement, and but for magnetic metals and some other magnets set the film's thinning and inner displacements and each slab's far face, which DFT holds as they are. r²SCAN+rVV10 in our DFT code (PAW, 480 eV, dipole correction) relaxed up to 6 Å on each side of the interface, and the same atoms of each slab alone, for up to three pairs of endings. The values are those of the pair with the highest work of separation less the cost of its two cuts, which is the potential's less what the bare slabs gain in DFT. Band edges are those of the unstrained bulk crystals in HSE06, plus any spin–orbit shift from r²SCAN in VASP, lined up by the atoms' potentials in each slab's middle, and followed to the interface along any field there.", "check_against_measurements": {"summary": "The valence offsets were compared with published measurements on 103 pairs, whatever face was measured, and the conduction offsets on 40, many of them derived from measured gaps. They were 0.91 and 0.93 eV off (root mean square). Half of the valence offsets were within 0.38 eV, but 19 missed by over 1 eV, and the worst by 3.9 eV. Sorted afterwards, those with a face that is said to be made neutral by a partly filled plane, or with a warning of a field, did no better than predicting no change, and those with a gap of over 6 eV were about 1.2 eV off. The work and the dipole are unchecked. About a fifth of the library was added after this comparison: most of its magnets, ordered alloys and semimetals, every crystal of over 24 atoms, and those with Pr, Nd or a noble gas.", "properties": {"valence offset": {"bar": "missed, with a mean error in a change of 0.92 eV, against a bar of 0.35 and 1.76 for predicting no change", "least_change_taken_as_resolved": "0.95 eV"}, "conduction offset": {"bar": "missed, with a mean error in a change of 0.70 eV, against a bar of 0.35 and 1.42 for predicting no change", "least_change_taken_as_resolved": "0.95 eV"}}}, "known_limit": "Our DFT code often warns that a k-mesh, which is shifted off Γ, lacks the crystal's symmetry. For 107 bulk crystals with that warning, the HSE06 gaps were within 0.1 eV of VASP's. Its effect on the slabs is untested.", "warnings": ["Nothing tests how far the two crystals would react in time, or whether this interface could be grown. Other faces, endings or oxygen contents can give very different values."], "caution": "Some of these results are doubtful; see the notes after them.", "substrate": {"formula": "AlF3", "space_group": "R-3c", "lattice_lengths_A": [4.795, 4.795, 12.48], "face": "(0001)", "cells_in_the_ending": 2, "outer_planes_before_relaxing": "F₃, Al₂ at 1.0 Å, F₆ at 2.1 Å", "on_the_relaxed_bare_face": "each element's outermost atom lies at a depth of 0.0 Å for F and 1.4 Å for Al", "hse06_gap_eV": 10.75, "r2scan_rvv10_gap_without_spin_orbit_coupling_eV": 9.22, "spin_orbit_coupling_included": false, "bare_ionisation_energy_eV": 14.49, "bare_electron_affinity_eV": 3.74}, "film": {"formula": "Sr3P2O8", "space_group": "R-3m", "lattice_lengths_A": [5.363, 5.363, 19.742], "face": "(0001)", "cells_in_the_ending": 1, "outer_planes_before_relaxing": "Sr, O₃ at 0.5 Å, P at 1.1 Å, SrO₂ at 2.5 Å", "on_the_relaxed_bare_face": "each element's outermost atom lies at a depth of 0.0 Å for Sr, 0.3 Å for O and 0.9 Å for P", "note": "The lattice lengths are the unstrained crystal's, and the bare levels the strained film's.", "hse06_gap_eV": 7.53, "r2scan_rvv10_gap_without_spin_orbit_coupling_eV": 6.48, "spin_orbit_coupling_included": true, "bare_ionisation_energy_eV": 5.5, "bare_electron_affinity_eV": -2.04}, "fit": "3 cells of Sr₃P₂O₈(0001) on 4 of AlF₃(0001), with [10-10] along [1-210], in 79.7 Å² and 261 atoms; the film is strained by +3.2% and +3.2% in the plane and −1.6% along its normal", "values": {"valence_offset_eV": 8.64, "conduction_offset_eV": 5.43, "work_of_separation_J_per_m2": 0.29, "shortest_distance_across_A": 2.58, "interface_dipole_eV": -0.35, "alignment": "staggered (type II), with the lower conduction edge in AlF₃ and the higher valence edge in Sr₃P₂O₈"}, "standard_errors": {}, "definitions": {"valence_offset_eV": "The film's valence edge less the substrate's.", "conduction_offset_eV": "The film's conduction edge less the substrate's.", "work_of_separation_J_per_m2": "The energy to part the interface into two relaxed slabs, with the film still strained.", "shortest_distance_across_A": "The shortest distance between an atom of the substrate and one of the film.", "interface_dipole_eV": "How far joining raises the film's levels against the substrate's, from where a common vacuum level puts them."}, "search": ["the learned potential PET-MAD, with D3's dispersion, relaxed 64 placings of 2 pairs of endings, and has a work of separation of 0.54 J/m² for this one", "AlF₃(0001) is made neutral by a partly filled outer plane, and ends, before relaxing and in 2 cells of its face, in F₃, Al₂ at 1.0 Å, F₆ at 2.1 Å", "Sr₃P₂O₈ ends, before relaxing and in one cell of its face, in Sr, O₃ at 0.5 Å, P at 1.1 Å, SrO₂ at 2.5 Å"], "other_endings": ["in the same DFT with AlF₃ ending in F, Al at 1.0 Å, F₅ at 2.1 Å, which ranks 0.09 J/m² behind: valence offset +8.32 eV, conduction offset +5.11 eV, dipole +0.20 eV and work of separation 0.15 J/m², with a bare ionisation energy of 13.61 eV for AlF₃ and Sr–F nearest across (its joined cell's furthest atom, of F, moved 1.91 Å; less sure, for a rearranged joined cell and a rearranged bare slab)"], "bonding": "shortest distance across 2.58 Å (Sr–F, the film's atom first); contacts within 1.17 times their covalent radii and 0.7 Å of both atoms' shortest: Sr–F 7.5 per nm² at 2.58–2.77 Å", "structure": {"cell_A": [[-9.59, 0.0, 0.0], [4.795, -8.305, 0.0], [0.0, 0.0, 53.76]], "symbols": "F F F Al Al F F F F F F Al Al F F F F F F Al Al F F F F F F Al Al F F F F F F Al Al F F F F F F Al Al F F F F F F Al Al F F F F F F Al Al F F F F F F Al Al F F F F F F Al Al F F F F F F Al Al F F F F F F Al Al F F F F F F Al Al F F F F F F Al Al F F F F F F Al Al F F F F F F Al Al F F F F F F Al Al F F F F F F Al Al F F F Sr O O O P O Sr O P O O O Sr Sr O O O P O Sr O P O O O Sr Sr O O O P O Sr O P O O O Sr Sr O O O P O Sr O P O O O Sr Sr O O O P O Sr O P O O O Sr Sr O O O P O Sr O P O O O Sr Sr O O O P O Sr O P O O O Sr Sr O O O P O Sr O P O O O Sr Sr O O O P O Sr O P O O O Sr", "substrate_atoms": 144, "positions_from_the_learned_potential_A": [[-4.76, -2.75, 7.28], [-1.06, -4.08, 7.88], [0.32, -1.86, 7.49], [-4.78, -2.74, 8.89], [-0.17, -2.9, 8.67], [-1.51, -2.47, 9.78], [0.56, -4.13, 9.81], [-1.46, -5.79, 9.84], [-3.9, -6.66, 9.7], [-4.33, -4.22, 9.68], [0.88, -1.7, 9.87], [-2.36, -1.34, 10.85], [-4.87, -5.57, 10.82], [-0.95, -4.41, 11.89], [-2.9, -2.76, 11.86], [-0.93, -1.12, 11.9], [-5.74, -4.39, 11.87], [-5.27, -6.93, 11.9], [-3.38, -5.26, 11.83], [-2.41, -4.15, 12.91], [-9.58, -0.0, 12.93], [0.96, -3.88, 13.97], [0.48, -1.38, 13.97], [-1.44, -3.04, 13.97], [-3.84, -3.88, 13.97], [-1.91, -5.54, 13.97], [-3.84, -7.19, 13.97], [0.0, -2.77, 15.01], [-4.8, -2.77, 15.01], [-0.96, -1.66, 16.05], [-0.48, -4.15, 16.05], [1.44, -2.5, 16.05], [-3.35, -5.81, 16.05], [-5.28, -4.15, 16.05], [-3.35, -2.5, 16.05], [-2.4, -1.38, 17.09], [-4.8, -5.54, 17.09], [-6.24, -5.26, 18.13], [-4.31, -6.92, 18.13], [0.96, -4.43, 18.13], [-1.44, -5.26, 18.13], [-1.91, -2.77, 18.13], [-3.84, -4.43, 18.13], [0.0, -0.0, 19.17], [-2.4, -4.15, 19.17], [1.44, -3.04, 20.2], [-0.48, -1.38, 20.2], [-5.75, -3.88, 20.2], [-3.35, -3.04, 20.2], [-2.88, -5.54, 20.2], [-0.96, -3.88, 20.2], [-0.0, -2.76, 21.22], [-4.79, -2.77, 21.19], [-3.84, -6.73, 22.31], [-4.25, -4.15, 22.25], [-8.62, -1.66, 22.34], [-1.46, -2.5, 22.29], [0.48, -4.12, 22.35], [-1.48, -5.77, 22.25], [-4.69, -5.52, 23.28], [-2.46, -1.4, 23.28], [-5.65, -4.36, 24.32], [-5.28, -6.83, 24.52], [-3.27, -5.31, 24.33], [-0.98, -4.5, 24.46], [-3.0, -2.75, 24.34], [-0.98, -1.17, 24.35], [-7.14, -4.17, 25.16], [-2.45, -4.01, 25.46], [-3.73, -4.34, 26.51], [-6.86, -4.31, 26.75], [-1.41, -3.09, 26.43], [-2.36, -6.9, 7.28], [1.34, -8.23, 7.88], [2.72, -6.01, 7.49], [-2.38, -6.89, 8.89], [2.22, -7.05, 8.67], [0.88, -6.62, 9.78], [2.95, -8.28, 9.81], [-3.86, -1.64, 9.84], [-6.3, -2.5, 9.7], [-6.73, -0.06, 9.68], [3.28, -5.86, 9.87], [0.04, -5.49, 10.85], [-7.27, -1.41, 10.82], [-3.35, -0.26, 11.89], [-0.5, -6.91, 11.86], [1.46, -5.27, 11.9], [-8.13, -0.23, 11.87], [-7.67, -2.78, 11.9], [-5.78, -1.11, 11.83], [-0.01, -8.3, 12.91], [-7.18, -4.15, 12.93], [3.35, -8.03, 13.97], [2.88, -5.54, 13.97], [0.96, -7.19, 13.97], [-1.44, -8.03, 13.97], [-4.31, -1.38, 13.97], [-6.24, -3.04, 13.97], [2.4, -6.92, 15.01], [-2.4, -6.92, 15.01], [1.44, -5.81, 16.05], [-2.88, -0.0, 16.05], [3.84, -6.65, 16.05], [-5.75, -1.66, 16.05], [-7.68, -0.0, 16.05], [-0.96, -6.65, 16.05], [-0.0, -5.54, 17.09], [-7.19, -1.38, 17.09], [-8.63, -1.11, 18.13], [-6.71, -2.77, 18.13], [-1.44, -0.27, 18.13], [-3.84, -1.11, 18.13], [0.48, -6.92, 18.13], [-6.24, -0.27, 18.13], [2.4, -4.15, 19.17], [-4.8, -0.0, 19.17], [3.84, -7.19, 20.2], [1.91, -5.54, 20.2], [-3.35, -8.03, 20.2], [-0.96, -7.19, 20.2], [-5.28, -1.38, 20.2], [1.44, -8.03, 20.2], [2.4, -6.91, 21.22], [-2.39, -6.92, 21.19], [-6.25, -2.58, 22.3], [-1.86, -8.3, 22.26], [-6.21, -5.82, 22.35], [0.96, -6.62, 22.31], [2.87, -8.29, 22.33], [-3.89, -1.63, 22.26], [-7.11, -1.37, 23.28], [-0.07, -5.54, 23.3], [-8.04, -0.22, 24.38], [-7.7, -2.68, 24.5], [-5.66, -1.19, 24.3], [-3.35, -0.33, 24.42], [-0.61, -6.93, 24.3], [1.4, -5.3, 24.43], [-9.56, -0.04, 25.15], [-0.04, -8.2, 25.37], [-6.05, -0.2, 26.5], [0.04, -0.33, 26.75], [0.92, -7.3, 26.42], [1.18, -4.71, 46.48], [-6.12, -0.65, 46.1], [-6.03, -3.17, 46.11], [-8.26, -1.99, 46.12], [-6.81, -1.94, 45.58], [1.18, -4.71, 44.22], [-5.2, -4.71, 44.22], [-6.82, -1.94, 44.04], [1.18, -4.71, 42.68], [-4.34, -3.22, 42.19], [-4.35, -6.21, 42.19], [2.66, -4.7, 42.2], [-6.81, -1.94, 41.66], [-5.21, -4.71, 40.17], [1.89, -3.42, 39.61], [-7.65, -0.43, 39.61], [-5.08, -1.97, 39.61], [-3.61, -1.94, 39.1], [-5.21, -4.71, 37.78], [-6.81, -1.94, 37.67], [-3.61, -1.94, 37.57], [-5.21, -4.71, 36.25], [-5.92, -6.0, 35.73], [-5.97, -3.45, 35.73], [-3.74, -4.68, 35.73], [-3.61, -7.48, 35.18], [-6.81, -1.94, 33.69], [-4.48, -3.44, 33.15], [-4.46, -5.98, 33.22], [-6.67, -4.73, 33.18], [-5.21, -4.72, 32.67], [-6.76, -2.08, 31.34], [1.18, -4.6, 31.12], [-5.2, -4.8, 31.15], [-6.82, -1.94, 29.8], [-7.62, -3.12, 29.22], [-7.48, -0.61, 29.39], [-5.37, -1.98, 29.25], [-5.14, -4.66, 28.82], [-3.61, -7.48, 46.48], [-1.33, -3.42, 46.1], [-1.24, -5.94, 46.11], [-3.47, -4.76, 46.12], [-2.01, -4.71, 45.58], [-3.62, -7.48, 44.22], [-0.41, -7.48, 44.22], [-2.02, -4.71, 44.04], [-3.61, -7.48, 42.68], [0.46, -5.99, 42.19], [-4.35, -0.67, 42.19], [-2.14, -7.47, 42.2], [-2.01, -4.71, 41.66], [-0.41, -7.48, 40.17], [-2.9, -6.19, 39.61], [-2.85, -3.2, 39.61], [-0.28, -4.74, 39.61], [1.19, -4.71, 39.1], [-0.41, -7.48, 37.78], [-2.01, -4.71, 37.67], [1.19, -4.71, 37.57], [-0.41, -7.48, 36.25], [-5.92, -0.46, 35.73], [-1.17, -6.22, 35.73], [1.05, -7.45, 35.73], [-3.61, -1.94, 35.18], [-2.01, -4.71, 33.69], [0.32, -6.21, 33.15], [-4.45, -0.45, 33.24], [-1.88, -7.5, 33.17], [-0.4, -7.5, 32.68], [-1.98, -4.89, 31.35], [-3.63, -7.38, 31.12], [-0.37, -7.61, 31.15], [-2.01, -4.73, 29.81], [-2.74, -5.94, 29.19], [-2.75, -3.43, 29.42], [-0.57, -4.68, 29.26], [-0.41, -7.46, 28.82], [-3.61, -1.94, 46.48], [3.47, -6.19, 46.1], [-1.24, -0.4, 46.11], [1.33, -7.53, 46.12], [2.78, -7.48, 45.58], [-3.62, -1.94, 44.22], [-0.41, -1.94, 44.22], [2.77, -7.48, 44.04], [-3.61, -1.94, 42.68], [-9.13, -0.45, 42.19], [0.44, -3.44, 42.19], [-2.14, -1.93, 42.2], [2.78, -7.48, 41.66], [-0.41, -1.94, 40.17], [-2.9, -0.66, 39.61], [1.94, -5.97, 39.61], [-5.08, -7.51, 39.61], [-3.61, -7.48, 39.1], [-0.41, -1.94, 37.78], [2.78, -7.48, 37.67], [-3.61, -7.48, 37.57], [-0.41, -1.94, 36.25], [-1.12, -3.23, 35.73], [-1.17, -0.69, 35.73], [1.05, -1.91, 35.73], [1.18, -4.71, 35.18], [2.78, -7.48, 33.69], [0.31, -0.67, 33.16], [0.34, -3.21, 33.22], [-1.88, -1.97, 33.17], [-0.41, -1.96, 32.67], [2.81, -7.63, 31.34], [-3.64, -1.82, 31.13], [-0.38, -2.03, 31.15], [2.78, -7.47, 29.8], [-2.69, -0.43, 29.2], [1.98, -6.23, 29.39], [4.22, -7.35, 29.27], [-0.49, -2.0, 28.81]], "relaxed_positions_A": [[-4.76, -2.75, 7.28], [-1.06, -4.08, 7.88], [0.32, -1.86, 7.49], [-4.78, -2.74, 8.89], [-0.17, -2.9, 8.67], [-1.51, -2.47, 9.78], [0.56, -4.13, 9.81], [-1.46, -5.79, 9.84], [-3.9, -6.66, 9.7], [-4.33, -4.22, 9.68], [0.88, -1.7, 9.87], [-2.36, -1.34, 10.85], [-4.87, -5.57, 10.82], [-0.95, -4.41, 11.89], [-2.9, -2.76, 11.86], [-0.93, -1.12, 11.9], [-5.74, -4.39, 11.87], [-5.27, -6.93, 11.9], [-3.38, -5.26, 11.83], [-2.41, -4.15, 12.91], [-9.58, -0.0, 12.93], [0.96, -3.88, 13.97], [0.48, -1.38, 13.97], [-1.44, -3.04, 13.97], [-3.84, -3.88, 13.97], [-1.91, -5.54, 13.97], [-3.84, -7.19, 13.97], [0.0, -2.77, 15.01], [-4.8, -2.77, 15.01], [-0.96, -1.66, 16.05], [-0.48, -4.15, 16.05], [1.44, -2.5, 16.05], [-3.35, -5.81, 16.05], [-5.28, -4.15, 16.05], [-3.35, -2.5, 16.05], [-2.4, -1.38, 17.09], [-4.8, -5.54, 17.09], [-6.24, -5.26, 18.13], [-4.31, -6.92, 18.13], [0.96, -4.43, 18.13], [-1.44, -5.26, 18.13], [-1.91, -2.77, 18.13], [-3.84, -4.43, 18.13], [0.0, 0.0, 19.17], [-2.4, -4.15, 19.17], [1.44, -3.04, 20.2], [-0.48, -1.38, 20.2], [-5.75, -3.88, 20.2], [-3.35, -3.04, 20.2], [-2.88, -5.54, 20.2], [-0.96, -3.88, 20.2], [-0.0, -2.76, 21.26], [-4.79, -2.78, 21.24], [-3.84, -6.7, 22.31], [-4.27, -4.17, 22.25], [-8.6, -1.69, 22.35], [-1.45, -2.47, 22.29], [0.45, -4.12, 22.34], [-1.47, -5.76, 22.23], [-4.7, -5.52, 23.35], [-2.46, -1.38, 23.32], [-5.71, -4.38, 24.31], [-5.23, -6.84, 24.58], [-3.27, -5.3, 24.34], [-1.01, -4.5, 24.44], [-2.97, -2.77, 24.28], [-0.98, -1.09, 24.36], [-7.15, -4.21, 25.25], [-2.46, -3.97, 25.5], [-3.86, -4.15, 26.39], [-6.82, -4.67, 26.75], [-1.39, -3.02, 26.36], [-2.36, -6.9, 7.28], [1.34, -8.23, 7.88], [2.72, -6.01, 7.49], [-2.38, -6.89, 8.89], [2.22, -7.05, 8.67], [0.88, -6.62, 9.78], [2.95, -8.28, 9.81], [-3.86, -1.64, 9.84], [-6.3, -2.5, 9.7], [-6.73, -0.06, 9.68], [3.28, -5.86, 9.87], [0.04, -5.49, 10.85], [-7.27, -1.41, 10.82], [-3.35, -0.26, 11.89], [-0.5, -6.91, 11.86], [1.46, -5.27, 11.9], [-8.13, -0.23, 11.87], [-7.67, -2.78, 11.9], [-5.78, -1.11, 11.83], [-0.01, -8.3, 12.91], [-7.18, -4.15, 12.93], [3.35, -8.03, 13.97], [2.88, -5.54, 13.97], [0.96, -7.19, 13.97], [-1.44, -8.03, 13.97], [-4.31, -1.38, 13.97], [-6.24, -3.04, 13.97], [2.4, -6.92, 15.01], [-2.4, -6.92, 15.01], [1.44, -5.81, 16.05], [-2.88, 0.0, 16.05], [3.84, -6.65, 16.05], [-5.75, -1.66, 16.05], [-7.68, 0.0, 16.05], [-0.96, -6.65, 16.05], [0.0, -5.54, 17.09], [-7.19, -1.38, 17.09], [-8.63, -1.11, 18.13], [-6.71, -2.77, 18.13], [-1.44, -0.27, 18.13], [-3.84, -1.11, 18.13], [0.48, -6.92, 18.13], [-6.24, -0.27, 18.13], [2.4, -4.15, 19.17], [-4.8, 0.0, 19.17], [3.84, -7.19, 20.2], [1.91, -5.54, 20.2], [-3.35, -8.03, 20.2], [-0.96, -7.19, 20.2], [-5.28, -1.38, 20.2], [1.44, -8.03, 20.2], [2.4, -6.91, 21.26], [-2.4, -6.93, 21.24], [-6.25, -2.56, 22.29], [-1.88, -8.33, 22.25], [-6.19, -5.85, 22.35], [0.95, -6.6, 22.29], [2.86, -8.3, 22.3], [-3.86, -1.63, 22.24], [-7.1, -1.38, 23.33], [-0.09, -5.53, 23.33], [-8.07, -0.23, 24.33], [-7.65, -2.7, 24.55], [-5.64, -1.2, 24.3], [-3.38, -0.33, 24.4], [-0.6, -6.95, 24.23], [1.38, -5.26, 24.39], [-9.52, -0.05, 25.25], [-0.06, -8.17, 25.4], [-6.18, -0.04, 26.4], [0.3, -0.61, 26.74], [0.93, -7.23, 26.36], [1.2, -4.71, 46.34], [-6.11, -0.65, 45.97], [-6.01, -3.17, 45.97], [-8.25, -1.99, 45.98], [-6.79, -1.93, 45.44], [1.19, -4.7, 44.08], [-5.19, -4.7, 44.08], [-6.8, -1.94, 43.9], [1.2, -4.7, 42.55], [-4.32, -3.21, 42.06], [-4.34, -6.2, 42.05], [2.67, -4.69, 42.06], [-6.79, -1.94, 41.52], [-5.19, -4.71, 40.03], [1.91, -3.42, 39.47], [-7.63, -0.42, 39.47], [-5.06, -1.96, 39.47], [-3.59, -1.93, 38.96], [-5.19, -4.7, 37.64], [-6.79, -1.94, 37.53], [-3.59, -1.93, 37.43], [-5.19, -4.7, 36.11], [-5.9, -5.99, 35.6], [-5.95, -3.45, 35.6], [-3.73, -4.67, 35.6], [-3.6, -7.47, 35.04], [-6.79, -1.94, 33.55], [-4.46, -3.42, 32.96], [-4.44, -5.97, 33.09], [-6.66, -4.72, 33.0], [-5.19, -4.72, 32.53], [-6.74, -2.2, 31.11], [1.2, -4.47, 30.99], [-5.15, -4.85, 31.0], [-6.82, -1.88, 29.6], [-7.68, -2.99, 28.92], [-7.44, -0.51, 29.31], [-5.38, -1.94, 29.0], [-5.1, -4.58, 28.73], [-3.6, -7.47, 46.34], [-1.31, -3.41, 45.97], [-1.22, -5.93, 45.97], [-3.45, -4.76, 45.98], [-2.0, -4.7, 45.44], [-3.6, -7.47, 44.08], [-0.39, -7.47, 44.08], [-2.01, -4.7, 43.9], [-3.6, -7.47, 42.55], [0.47, -5.98, 42.06], [-4.34, -0.66, 42.05], [-2.12, -7.46, 42.06], [-2.0, -4.7, 41.52], [-0.4, -7.47, 40.03], [-2.89, -6.19, 39.47], [-2.84, -3.19, 39.47], [-0.27, -4.73, 39.47], [1.2, -4.7, 38.96], [-0.4, -7.47, 37.64], [-2.0, -4.7, 37.53], [1.2, -4.7, 37.43], [-0.4, -7.47, 36.11], [-5.9, -0.45, 35.6], [-1.16, -6.22, 35.6], [1.07, -7.44, 35.6], [-3.6, -1.94, 35.04], [-2.0, -4.71, 33.55], [0.33, -6.2, 32.95], [-4.43, -0.44, 33.13], [-1.86, -7.51, 32.96], [-0.37, -7.51, 32.53], [-1.97, -4.98, 31.13], [-3.76, -7.3, 30.98], [-0.27, -7.71, 31.01], [-2.02, -4.71, 29.62], [-2.77, -5.87, 28.91], [-2.75, -3.39, 29.29], [-0.58, -4.64, 29.04], [-0.43, -7.38, 28.77], [-3.6, -1.94, 46.34], [3.48, -6.18, 45.97], [-1.22, -0.4, 45.97], [1.34, -7.52, 45.98], [2.8, -7.47, 45.44], [-3.6, -1.93, 44.08], [-0.39, -1.93, 44.08], [2.79, -7.47, 43.9], [-3.6, -1.93, 42.55], [-9.12, -0.45, 42.06], [0.46, -3.43, 42.05], [-2.12, -1.93, 42.06], [2.8, -7.47, 41.52], [-0.4, -1.94, 40.03], [-2.89, -0.65, 39.47], [1.96, -5.96, 39.47], [-5.06, -7.5, 39.47], [-3.59, -7.47, 38.96], [-0.4, -1.93, 37.64], [2.8, -7.47, 37.53], [-3.59, -7.47, 37.43], [-0.4, -1.94, 36.11], [-1.1, -3.22, 35.6], [-1.16, -0.68, 35.6], [1.07, -1.91, 35.6], [1.2, -4.7, 35.04], [2.8, -7.47, 33.55], [0.33, -0.66, 32.98], [0.34, -3.21, 33.09], [-1.87, -1.96, 32.97], [-0.38, -1.96, 32.53], [3.01, -7.64, 31.12], [-3.7, -1.75, 31.01], [-0.31, -2.09, 31.0], [2.79, -7.42, 29.6], [-2.68, -0.39, 29.01], [1.89, -6.2, 29.32], [4.18, -7.22, 28.92], [-0.56, -2.01, 28.74]], "largest_force_eV_per_A": 0.141}, "notes_on_the_results": {"warnings": ["AlF₃'s bare levels, and so the dipole, are those of its partly filled plane, and may be far from a real surface's. So may the line-up, where the crystals hardly bond.", "The joined cell has rearranged, moving an atom of F in AlF₃ by 2.4 Å, and another search could end elsewhere.", "Alone, the slab of AlF₃ has rearranged, moving an atom of F by 1.6 Å. Its bare levels are that slab's, and the work is measured against it."]}, "run_times": ["structure search with the learned potential PET-MAD and D3 (261 atoms): 1,421 s on 16 vCPUs (AMD EPYC).", "r²SCAN+rVV10 potentials and edges of a bulk crystal in our DFT code, 2 runs (8 to 13 atoms): 6 to 9 s each on 16 vCPUs (AMD EPYC).", "HSE06 band edges of a bulk crystal in our DFT code, 2 runs (8 to 13 atoms): 10 to 11 s each on 16 vCPUs (AMD EPYC, Intel Xeon).", "r²SCAN+rVV10 relaxation of a slab in our DFT code, 5 runs (117 to 261 atoms): 55 to 941 s each on 16 vCPUs (AMD EPYC).", "r²SCAN+rVV10 single point of a slab in our DFT code, 2 runs (261 atoms): 260 to 305 s each on 60 vCPUs (AMD EPYC).", "r²SCAN+rVV10 single point of a slab in our DFT code, 3 runs (117 to 144 atoms): 97 to 141 s each on 16 vCPUs (AMD EPYC)."]}